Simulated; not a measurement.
{"formula": "LuBiSe3", "space_group": "R3m", "property": "band gap", "method": {"name": "HSE06, without phonons or spin–orbit coupling, but for the values that name the coupling", "program": "dft", "known_error": "In our tests on 56 compounds of Tl, Pb or Bi, HSE06 without spin–orbit coupling missed the measured gap by 0.5 eV on average, and was usually too wide."}, "notes": ["The change that spin–orbit coupling makes to the gap is from HSE06 made self-consistent with it.", "The gap with the coupling is the one to compare with measurement.", "In our tests on 16 gaps under 4 eV, HSE06 with the coupling was 0.2 eV narrower than measured on average, and it can be 1 eV narrower in an ionic crystal.", "Coordinates of k are in the reciprocal axes of the conventional cell.", "The remaining notes are on the crystal's structure and ground state.", "The ground state's two gaps alone don't show whether spin–orbit coupling has inverted the bands."], "structure": {"cell": {"a": 4.065, "c": 29.01}, "sites": [["Lu", "3a", 0, 0, 0], ["Bi", "3a", 0, 0, 0.2016], ["Se", "3a", 0, 0, 0.3805], ["Se", "3a", 0, 0, 0.6066], ["Se", "3a", 0, 0, 0.8146]], "relaxed_in": "r²SCAN+rVV10", "starting_structure": "a guess, made by putting other elements into a structure that a learned potential had relaxed, and scaling its cell"}, "values": {"band_gap_eV": 1.55, "gap_type": "direct", "valence_top_at": "zone-boundary point k = (0, 0, 1.5)", "conduction_bottom_at": "zone-boundary point k = (0, 0, 1.5)", "least_direct_gap_eV": 1.55, "band_gap_with_spin_orbit_eV": 0.66, "least_direct_gap_with_spin_orbit_eV": 0.66}, "ground_state": {"method": "r²SCAN+rVV10", "program": "dft", "energy_above_hull_meV_per_atom": 37, "band_gap_eV": 1.35, "band_gap_with_spin_orbit_eV": 0.52, "magnetic_order": "none"}, "run_times": {"this_property": ["HSE06 single point with band energies (5 atoms, 121 k-points, bands at 2 k-points): 29 s on 16 vCPUs (Intel Xeon).", "HSE06+SOC single point with band energies (5 atoms, 121 k-points, bands at 2 k-points): 4.8 min on 16 vCPUs (Intel Xeon).", "Together these used 84 vCPU-minutes."]}}